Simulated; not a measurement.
{"series": "Thermal ALD on TaSi₂(10-12) with SiH4 and then H2", "what_changes": "the metal's precursor", "about": "These values are gathered from the members' own records, and the series may have further members that aren't given here. A pair of members is compared in the methods that have both. The methods disagree on it if two put it in opposite orders, each by more than any stated margin, and it's otherwise too close to tell if one is within that margin. Signs are counted likewise. A percentage is null where the mean size is within the margin. Agreement between methods doesn't show that they're right.", "quantities": [{"quantity": "the lowest temperature at which the film grows, limited or not, in K", "methods_and_checks": ["Our own mean-field simulations of thermal ALD on one face of the film, every 25 °C from 50 to 650 °C, with rate constants from plane-wave DFT: rev-vdW-DF2's structures and vibrations, and each functional's single points. Doses are 10 Pa of the precursor for 2 s and 100 Pa of each co-reactant for 10 s. optB88-vdW is close kin to rev-vdW-DF2, and RPBE has no dispersion, which can give a molecule a false barrier to landing. The model has only the film's own surface and buries free carbon only where a quantity says so, so it can miss the decomposition that ends a real window. It assumes that by-products never return, so that an uphill cycle can run, that a dose of Si or B limits itself, and that just one layer of a compound film can react in a cycle, and mixes freely. It also assumes that H and a co-reactant's own species don't crowd the precursor's, though in DFT's layers they do. Many windows rest on that, so a note gives rev-vdW-DF2's value with shared crowding where it differs. Each cycle has its own list of steps, whose choice can change a carbon-bearing precursor's growth hundreds of times, and decide whether there is any. A full layer can jam, since a step's products need their whole size in it, which can give a false lack of growth. Growth counts as the film's where it's near its composition, the precursor doesn't go on depositing with its residues, and no one foreign solid stays favoured, with over one atom a nm² of its foreign elements on the face, through all the doses (in unlimited growth, the precursor's) of the last cycle, or of most of the last ones where they swing. One usually is after some dose, so a real film may be impure. Growth doesn't count as self-limited where a longer dose of the precursor, or of a co-reactant with Al or Zn, was found to raise the deposit steeply, to several layers. All four functionals put every checked deposition from a halide, a carbonyl or RuO4 too far uphill, by about half of its enthalpy's mean size, so a lack of growth, or etching, may be false even where they agree. This model missed our pass mark against published processes (70% of each outcome right, and temperatures within 50 K, better than guessing their median and 75% in order). So did an earlier version, whose cases guided its changes. It ran at its own doses, on flat faces, and is fitted to no case, but wasn't built blind to any. Growth counted, self-limited or not, at any temperature that the paper tried, unless one foreign solid stayed favoured. The figures are rev-vdW-DF2's. Its new cases are too few for a pass. Of 6 processes that grew the metal, it grew it in 3, but all of those are just old cases with one more dose. In 6 that grew an oxide or a nitride, it grew no metal, but nothing else either. For 7 precursors, its temperatures of decomposition were a mean 219 K from the published ones (42% of the absolute temperature; +162 K with its sign), or 120 K (23%; +40 K) if their carbon can become graphite, against 85 K for guessing their median. Many of the published ones are only upper bounds, and one is disputed. On the old cases, which are no test of the changes, it grew the metal in 19 of the 24 that did (RPBE in 4, and rev-vdW-DF2 in 2 if every adsorbate crowds every other), and wrongly in 3 of the 11 that didn't. It was off by 78 K (16%; +58 K) in 18 lowest reported temperatures of growth, against 47 K for guessing, and by 267 K (50%; +255 K) in 8 of decomposition, or 126 K (24%; +37 K) with graphite, against 86 K. Temperatures outside 50 to 650 °C count as those ends, and without graphite 9 of the 15 precursors didn't decompose below 650 °C. Most of the processes that grew the metal burn the ligands of Ru, Rh or Ir, and none confirms the model's growth from a chloride, or of a silicide or an aluminide. The model also missed our pass mark on published processes for Co, Cu, Ni, Pt, W and four nitrides, with no silicide or aluminide among them. They were listed beforehand, but the model was then changed after runs on closely related cycles, and a few weren't calculated. In rev-vdW-DF2 it grew the metal in 13 of 15 that did (7 if every adsorbate crowds every other, and 4 in RPBE), though two of those were only a Cu precursor's own decomposition. The count stayed at 13 until more of nitrogen's steps were added, which made it 14, but that came after these results had been seen, so the gain is no test. It grew the metal in just 2 of 12 more that had been set aside as poorer tests. It grew a conducting nitride in 2 of 10 that did, and only from 450 °C. Of 28 that gave an oxide, another nitride or nothing, it wrongly grew the conductor in 11 (4 with that crowding), and nothing in 14. With O₂ or O₃ as the only co-reactant, all 12 processes of Co, Cu, Ni and W really gave oxides, but it gave the metal in 7. It was off by a mean 122 K (23% of the absolute temperature; +89 K with its sign) in 11 lowest reported temperatures of growth, most of all on the nitrides, against 79 K for guessing their median. In 11 temperatures of decomposition, many only bounds and none on Cu or Ni, it was off by 264 K (51%; +264 K), or 135 K (26%; +84 K) with graphite, against 66 K. Those figures count as 650 °C the 2 that didn't grow below that, and the 7 that didn't decompose (1 with graphite)."], "members": [{"member": "Ta((CH3)3CN)(N(CH3)2)3", "note": "None up to 923 K in rev-vdW-DF2, r²SCAN+rVV10, optB88-vdW and RPBE. The cycles already deposit from 698 K in rev-vdW-DF2 (solid Si3N4), and only the favouring of that solid keeps this from counting. How much of it would form wasn't calculated. Any metal from the precursor by itself grows at this compound face's rates, though it would soon cover the face, so such growth may be false. The precursor's carbon has no sink in the model's main runs, so any that stays shuts the face, and limits the growth by assumption. A lack of deposition by the precursor alone, or a window's upper end, is therefore no sign that it's stable. In the other limit, if its carbon can also become graphite with no barrier, which may be too easy, the precursor alone still stops up to 650 °C in rev-vdW-DF2. Other residues, or fragments that don't reach bare C, can still shut the face, so that is no sign of stability either. Near or below the simulated amounts of N* and Si*, DFT's layers rebuild the face or react, so their saturation is unsure, and a real face may go on reacting."}, {"member": "Ta(CH3)3Cl2", "note": "None up to 923 K in RPBE. With shared crowding, none. The cycles already deposit from 523 K in rev-vdW-DF2 (solid SiC) and 598 K in optB88-vdW (solid SiC), and only the favouring of that solid keeps this from counting. How much of it would form wasn't calculated. The precursor's carbon has no sink in the model's main runs, so any that stays shuts the face, and limits the growth by assumption. A lack of deposition by the precursor alone, or a window's upper end, is therefore no sign that it's stable. In the other limit, if its carbon can also become graphite with no barrier, which may be too easy, the precursor alone first goes on depositing at 300 °C in rev-vdW-DF2. Only bare C atoms and chains become graphite, so any other fragments can jam the face, and delay that by over 100 K. Near or below the simulated amounts of Si*, DFT's layers rebuild the face or react, so their saturation is unsure, and a real face may go on reacting.", "rev-vdW-DF2": 923.0, "r²SCAN+rVV10": 523.0, "optB88-vdW": 898.0}, {"member": "Ta(CH3O)5", "note": "None up to 923 K in rev-vdW-DF2, r²SCAN+rVV10, optB88-vdW and RPBE. The cycles already deposit from 748 K in rev-vdW-DF2 (solid SiC), 823 K in r²SCAN+rVV10 (solid SiO2) and 873 K in optB88-vdW (solid SiO2), and only the favouring of that solid keeps this from counting. How much of it would form wasn't calculated. Any metal from the precursor by itself grows at this compound face's rates, though it would soon cover the face, so such growth may be false. The precursor's carbon has no sink in the model's main runs, so any that stays shuts the face, and limits the growth by assumption. A lack of deposition by the precursor alone, or a window's upper end, is therefore no sign that it's stable. In the other limit, if its carbon can also become graphite with no barrier, which may be too easy, the precursor alone still stops up to 650 °C in rev-vdW-DF2. Other residues, or fragments that don't reach bare C, can still shut the face, so that is no sign of stability either. Growth counts as self-limited at 575 to 600 °C in rev-vdW-DF2, though it's unlimited at a lower temperature. Only thresholds tell the two apart, so it may still rise in step with the dose. Near or below the simulated amounts of O* and Si*, DFT's layers rebuild the face or react, so their saturation is unsure, and a real face may go on reacting."}, {"member": "Ta(N(CH3)2)5", "note": "None up to 923 K in r²SCAN+rVV10 and RPBE. With shared crowding, none. The cycles already deposit from 773 K in rev-vdW-DF2 (solid SiC) and 748 K in r²SCAN+rVV10 (solid Si3N4), and only the favouring of that solid keeps this from counting. How much of it would form wasn't calculated. Any metal from the precursor by itself grows at this compound face's rates, though it would soon cover the face, so such growth may be false. The precursor's carbon has no sink in the model's main runs, so any that stays shuts the face, and limits the growth by assumption. A lack of deposition by the precursor alone, or a window's upper end, is therefore no sign that it's stable. In the other limit, if its carbon can also become graphite with no barrier, which may be too easy, the precursor alone still stops up to 650 °C in rev-vdW-DF2. Other residues, or fragments that don't reach bare C, can still shut the face, so that is no sign of stability either. Near or below the simulated amounts of N* and Si*, DFT's layers rebuild the face or react, so their saturation is unsure, and a real face may go on reacting.", "rev-vdW-DF2": 898.0, "optB88-vdW": 823.0}, {"member": "TaBr5", "note": "None up to 923 K in RPBE. With shared crowding, none. That rate is an upper bound, and the pressure can be several powers of ten off, so any etching, onset or end of growth there is unsure. In rev-vdW-DF2 at 375 to 400 °C a dose converts or removes nearly all of the main solid in the one layer within reach, so with a deeper reach it might go on. Near or below the simulated amounts of Si*, DFT's layers rebuild the face or react, so their saturation is unsure, and a real face may go on reacting.", "rev-vdW-DF2": 498.0, "r²SCAN+rVV10": 623.0, "optB88-vdW": 498.0}, {"member": "TaCl5", "note": "None up to 923 K in r²SCAN+rVV10 and RPBE. With shared crowding, none. In rev-vdW-DF2 at 400 °C a dose converts or removes nearly all of the main solid in the one layer within reach, so with a deeper reach it might go on. Near or below the simulated amounts of Si*, DFT's layers rebuild the face or react, so their saturation is unsure, and a real face may go on reacting.", "rev-vdW-DF2": 548.0, "optB88-vdW": 548.0}, {"member": "TaCp(CO)4", "note": "None up to 923 K in rev-vdW-DF2, r²SCAN+rVV10, optB88-vdW and RPBE. The cycles already deposit from 898 K in rev-vdW-DF2 (solid SiC), 923 K in r²SCAN+rVV10 (solid SiC) and 898 K in optB88-vdW (solid SiC), and only the favouring of that solid keeps this from counting. How much of it would form wasn't calculated. The precursor's carbon has no sink in the model's main runs, so any that stays shuts the face, and limits the growth by assumption. A lack of deposition by the precursor alone, or a window's upper end, is therefore no sign that it's stable. In the other limit, if its carbon can also become graphite with no barrier, which may be too easy, the precursor alone still stops up to 650 °C in rev-vdW-DF2. Other residues, or fragments that don't reach bare C, can still shut the face, so that is no sign of stability either. Near or below the simulated amounts of Ta(Cp)* and Si*, DFT's layers rebuild the face or react, so their saturation is unsure, and a real face may go on reacting."}, {"member": "TaF5", "note": "None up to 923 K in RPBE. With shared crowding, none. Near or below the simulated amounts of Si*, DFT's layers rebuild the face or react, so their saturation is unsure, and a real face may go on reacting.", "rev-vdW-DF2": 423.0, "r²SCAN+rVV10": 448.0, "optB88-vdW": 423.0}, {"member": "TaH3Cp2", "note": "None up to 923 K in rev-vdW-DF2, r²SCAN+rVV10, optB88-vdW and RPBE. The cycles already deposit from 848 K in rev-vdW-DF2 (solid SiC), 873 K in r²SCAN+rVV10 (solid SiC) and 823 K in optB88-vdW (solid SiC), and only the favouring of that solid keeps this from counting. How much of it would form wasn't calculated. The precursor's carbon has no sink in the model's main runs, so any that stays shuts the face, and limits the growth by assumption. A lack of deposition by the precursor alone, or a window's upper end, is therefore no sign that it's stable. In the other limit, if its carbon can also become graphite with no barrier, which may be too easy, the precursor alone still stops up to 650 °C in rev-vdW-DF2. Other residues, or fragments that don't reach bare C, can still shut the face, so that is no sign of stability either. Near or below the simulated amounts of Ta(Cp)* and Si*, DFT's layers rebuild the face or react, so their saturation is unsure, and a real face may go on reacting."}, {"member": "TaI5", "note": "None up to 923 K in rev-vdW-DF2 and r²SCAN+rVV10. With shared crowding, 523 K. Any metal from the precursor by itself grows at this compound face's rates, though it would soon cover the face, so such growth may be false. That rate is an upper bound, and the pressure can be several powers of ten off, so any etching, onset or end of growth there is unsure. In rev-vdW-DF2 TaI5's dose is over 10,000 times its vapour pressure at 50 °C, so it would probably just condense there. The model doesn't let it, so any growth there may be false. Whether the film grows up to 400 °C in rev-vdW-DF2 is reversed if a metal atom can join or leave the film with one halogen, as at a kink. Near or below the simulated amounts of Si*, DFT's layers rebuild the face or react, so their saturation is unsure, and a real face may go on reacting.", "optB88-vdW": 498.0, "RPBE": 623.0}], "agreement": {"margin": 25.0, "all methods but RPBE": {"on_each_member's_sign": {"agree": 5, "disagree": 0}, "on_each_pair's_order": {"agree": 8, "disagree": 1, "too_close_to_tell": 1}}, "all methods": {"on_each_member's_sign": {"agree": 6, "disagree": 0}, "on_each_pair's_order": {"agree": 8, "disagree": 1, "too_close_to_tell": 1}}, "rev-vdW-DF2 against optB88-vdW": {"on_each_member's_sign": {"agree": 5, "disagree": 0}, "on_each_pair's_order": {"agree": 9, "disagree": 0, "too_close_to_tell": 1}, "mean_difference": 20.0, "mean_absolute_difference_as_percent_of_the_mean_size": 3.1, "mean_absolute_difference_in_changes_between_members_as_percent_of_their_mean_size": 13.7}, "r²SCAN+rVV10 against optB88-vdW": {"on_each_member's_sign": {"agree": 3, "disagree": 0}, "on_each_pair's_order": {"agree": 2, "disagree": 1}, "mean_absolute_difference_as_percent_of_the_mean_size": 28.9, "mean_absolute_difference_in_changes_between_members_as_percent_of_their_mean_size": 105.3}}}, {"quantity": "the lowest temperature at which the precursor by itself goes on depositing its metal, or a carbide, nitride, oxide or phosphide of it, in K", "methods_and_checks": ["Our own mean-field simulations of thermal ALD on one face of the film, every 25 °C from 50 to 650 °C, with rate constants from plane-wave DFT: rev-vdW-DF2's structures and vibrations, and each functional's single points. Doses are 10 Pa of the precursor for 2 s and 100 Pa of each co-reactant for 10 s. optB88-vdW is close kin to rev-vdW-DF2, and RPBE has no dispersion, which can give a molecule a false barrier to landing. The model has only the film's own surface and buries free carbon only where a quantity says so, so it can miss the decomposition that ends a real window. It assumes that by-products never return, so that an uphill cycle can run, that a dose of Si or B limits itself, and that just one layer of a compound film can react in a cycle, and mixes freely. It also assumes that H and a co-reactant's own species don't crowd the precursor's, though in DFT's layers they do. Many windows rest on that, so a note gives rev-vdW-DF2's value with shared crowding where it differs. Each cycle has its own list of steps, whose choice can change a carbon-bearing precursor's growth hundreds of times, and decide whether there is any. A full layer can jam, since a step's products need their whole size in it, which can give a false lack of growth. Growth counts as the film's where it's near its composition, the precursor doesn't go on depositing with its residues, and no one foreign solid stays favoured, with over one atom a nm² of its foreign elements on the face, through all the doses (in unlimited growth, the precursor's) of the last cycle, or of most of the last ones where they swing. One usually is after some dose, so a real film may be impure. Growth doesn't count as self-limited where a longer dose of the precursor, or of a co-reactant with Al or Zn, was found to raise the deposit steeply, to several layers. All four functionals put every checked deposition from a halide, a carbonyl or RuO4 too far uphill, by about half of its enthalpy's mean size, so a lack of growth, or etching, may be false even where they agree. This model missed our pass mark against published processes (70% of each outcome right, and temperatures within 50 K, better than guessing their median and 75% in order). So did an earlier version, whose cases guided its changes. It ran at its own doses, on flat faces, and is fitted to no case, but wasn't built blind to any. Growth counted, self-limited or not, at any temperature that the paper tried, unless one foreign solid stayed favoured. The figures are rev-vdW-DF2's. Its new cases are too few for a pass. Of 6 processes that grew the metal, it grew it in 3, but all of those are just old cases with one more dose. In 6 that grew an oxide or a nitride, it grew no metal, but nothing else either. For 7 precursors, its temperatures of decomposition were a mean 219 K from the published ones (42% of the absolute temperature; +162 K with its sign), or 120 K (23%; +40 K) if their carbon can become graphite, against 85 K for guessing their median. Many of the published ones are only upper bounds, and one is disputed. On the old cases, which are no test of the changes, it grew the metal in 19 of the 24 that did (RPBE in 4, and rev-vdW-DF2 in 2 if every adsorbate crowds every other), and wrongly in 3 of the 11 that didn't. It was off by 78 K (16%; +58 K) in 18 lowest reported temperatures of growth, against 47 K for guessing, and by 267 K (50%; +255 K) in 8 of decomposition, or 126 K (24%; +37 K) with graphite, against 86 K. Temperatures outside 50 to 650 °C count as those ends, and without graphite 9 of the 15 precursors didn't decompose below 650 °C. Most of the processes that grew the metal burn the ligands of Ru, Rh or Ir, and none confirms the model's growth from a chloride, or of a silicide or an aluminide. The model also missed our pass mark on published processes for Co, Cu, Ni, Pt, W and four nitrides, with no silicide or aluminide among them. They were listed beforehand, but the model was then changed after runs on closely related cycles, and a few weren't calculated. In rev-vdW-DF2 it grew the metal in 13 of 15 that did (7 if every adsorbate crowds every other, and 4 in RPBE), though two of those were only a Cu precursor's own decomposition. The count stayed at 13 until more of nitrogen's steps were added, which made it 14, but that came after these results had been seen, so the gain is no test. It grew the metal in just 2 of 12 more that had been set aside as poorer tests. It grew a conducting nitride in 2 of 10 that did, and only from 450 °C. Of 28 that gave an oxide, another nitride or nothing, it wrongly grew the conductor in 11 (4 with that crowding), and nothing in 14. With O₂ or O₃ as the only co-reactant, all 12 processes of Co, Cu, Ni and W really gave oxides, but it gave the metal in 7. It was off by a mean 122 K (23% of the absolute temperature; +89 K with its sign) in 11 lowest reported temperatures of growth, most of all on the nitrides, against 79 K for guessing their median. In 11 temperatures of decomposition, many only bounds and none on Cu or Ni, it was off by 264 K (51%; +264 K), or 135 K (26%; +84 K) with graphite, against 66 K. Those figures count as 650 °C the 2 that didn't grow below that, and the 7 that didn't decompose (1 with graphite)."], "members": [{"member": "Ta((CH3)3CN)(N(CH3)2)3", "note": "No temperature can be given in rev-vdW-DF2 and RPBE. Any metal from the precursor by itself grows at this compound face's rates, though it would soon cover the face, so such growth may be false. The precursor's carbon has no sink in the model's main runs, so any that stays shuts the face, and limits the growth by assumption. A lack of deposition by the precursor alone, or a window's upper end, is therefore no sign that it's stable. In the other limit, if its carbon can also become graphite with no barrier, which may be too easy, the precursor alone still stops up to 650 °C in rev-vdW-DF2. Other residues, or fragments that don't reach bare C, can still shut the face, so that is no sign of stability either. Near or below the simulated amounts of N*, DFT's layers rebuild the face or react, so their saturation is unsure, and a real face may go on reacting.", "r²SCAN+rVV10": 823.0, "optB88-vdW": 923.0}, {"member": "Ta(CH3)3Cl2", "note": "No temperature can be given in rev-vdW-DF2, r²SCAN+rVV10, optB88-vdW and RPBE. The precursor's carbon has no sink in the model's main runs, so any that stays shuts the face, and limits the growth by assumption. A lack of deposition by the precursor alone, or a window's upper end, is therefore no sign that it's stable. In the other limit, if its carbon can also become graphite with no barrier, which may be too easy, the precursor alone first goes on depositing at 300 °C in rev-vdW-DF2. Only bare C atoms and chains become graphite, so any other fragments can jam the face, and delay that by over 100 K. "}, {"member": "Ta(CH3O)5", "note": "No temperature can be given in r²SCAN+rVV10, optB88-vdW and RPBE. With shared crowding, none. Any metal from the precursor by itself grows at this compound face's rates, though it would soon cover the face, so such growth may be false. The precursor's carbon has no sink in the model's main runs, so any that stays shuts the face, and limits the growth by assumption. A lack of deposition by the precursor alone, or a window's upper end, is therefore no sign that it's stable. In the other limit, if its carbon can also become graphite with no barrier, which may be too easy, the precursor alone still stops up to 650 °C in rev-vdW-DF2. Other residues, or fragments that don't reach bare C, can still shut the face, so that is no sign of stability either. Near or below the simulated amounts of O*, DFT's layers rebuild the face or react, so their saturation is unsure, and a real face may go on reacting.", "rev-vdW-DF2": 773.0}, {"member": "Ta(N(CH3)2)5", "note": "No temperature can be given in rev-vdW-DF2, optB88-vdW and RPBE. Any metal from the precursor by itself grows at this compound face's rates, though it would soon cover the face, so such growth may be false. The precursor's carbon has no sink in the model's main runs, so any that stays shuts the face, and limits the growth by assumption. A lack of deposition by the precursor alone, or a window's upper end, is therefore no sign that it's stable. In the other limit, if its carbon can also become graphite with no barrier, which may be too easy, the precursor alone still stops up to 650 °C in rev-vdW-DF2. Other residues, or fragments that don't reach bare C, can still shut the face, so that is no sign of stability either. Near or below the simulated amounts of N*, DFT's layers rebuild the face or react, so their saturation is unsure, and a real face may go on reacting.", "r²SCAN+rVV10": 898.0}, {"member": "TaBr5", "note": "None up to 923 K in rev-vdW-DF2, r²SCAN+rVV10, optB88-vdW and RPBE. "}, {"member": "TaCl5", "note": "None up to 923 K in rev-vdW-DF2, r²SCAN+rVV10, optB88-vdW and RPBE. "}, {"member": "TaCp(CO)4", "note": "No temperature can be given in rev-vdW-DF2, r²SCAN+rVV10, optB88-vdW and RPBE. The precursor's carbon has no sink in the model's main runs, so any that stays shuts the face, and limits the growth by assumption. A lack of deposition by the precursor alone, or a window's upper end, is therefore no sign that it's stable. In the other limit, if its carbon can also become graphite with no barrier, which may be too easy, the precursor alone still stops up to 650 °C in rev-vdW-DF2. Other residues, or fragments that don't reach bare C, can still shut the face, so that is no sign of stability either. Near or below the simulated amounts of Ta(Cp)*, DFT's layers rebuild the face or react, so their saturation is unsure, and a real face may go on reacting."}, {"member": "TaF5", "note": "None up to 923 K in rev-vdW-DF2, r²SCAN+rVV10, optB88-vdW and RPBE. "}, {"member": "TaH3Cp2", "note": "No temperature can be given in rev-vdW-DF2, r²SCAN+rVV10, optB88-vdW and RPBE. The precursor's carbon has no sink in the model's main runs, so any that stays shuts the face, and limits the growth by assumption. A lack of deposition by the precursor alone, or a window's upper end, is therefore no sign that it's stable. In the other limit, if its carbon can also become graphite with no barrier, which may be too easy, the precursor alone still stops up to 650 °C in rev-vdW-DF2. Other residues, or fragments that don't reach bare C, can still shut the face, so that is no sign of stability either. Near or below the simulated amounts of Ta(Cp)*, DFT's layers rebuild the face or react, so their saturation is unsure, and a real face may go on reacting."}, {"member": "TaI5", "note": "None up to 923 K in rev-vdW-DF2, r²SCAN+rVV10 and optB88-vdW. Any metal from the precursor by itself grows at this compound face's rates, though it would soon cover the face, so such growth may be false. That rate is an upper bound, and the pressure can be several powers of ten off, so any etching, onset or end of growth there is unsure. In rev-vdW-DF2 TaI5's dose is over 10,000 times its vapour pressure at 50 °C, so it would probably just condense there. The model doesn't let it, so any growth there may be false.", "RPBE": 773.0}]}, {"quantity": "the lowest temperature at which one dose of the precursor by itself leaves a C atom a nm² in broken ligands, in K", "methods_and_checks": ["Our own mean-field simulations of thermal ALD on one face of the film, every 25 °C from 50 to 650 °C, with rate constants from plane-wave DFT: rev-vdW-DF2's structures and vibrations, and each functional's single points. Doses are 10 Pa of the precursor for 2 s and 100 Pa of each co-reactant for 10 s. optB88-vdW is close kin to rev-vdW-DF2, and RPBE has no dispersion, which can give a molecule a false barrier to landing. The model has only the film's own surface and buries free carbon only where a quantity says so, so it can miss the decomposition that ends a real window. It assumes that by-products never return, so that an uphill cycle can run, that a dose of Si or B limits itself, and that just one layer of a compound film can react in a cycle, and mixes freely. It also assumes that H and a co-reactant's own species don't crowd the precursor's, though in DFT's layers they do. Many windows rest on that, so a note gives rev-vdW-DF2's value with shared crowding where it differs. Each cycle has its own list of steps, whose choice can change a carbon-bearing precursor's growth hundreds of times, and decide whether there is any. A full layer can jam, since a step's products need their whole size in it, which can give a false lack of growth. Growth counts as the film's where it's near its composition, the precursor doesn't go on depositing with its residues, and no one foreign solid stays favoured, with over one atom a nm² of its foreign elements on the face, through all the doses (in unlimited growth, the precursor's) of the last cycle, or of most of the last ones where they swing. One usually is after some dose, so a real film may be impure. Growth doesn't count as self-limited where a longer dose of the precursor, or of a co-reactant with Al or Zn, was found to raise the deposit steeply, to several layers. All four functionals put every checked deposition from a halide, a carbonyl or RuO4 too far uphill, by about half of its enthalpy's mean size, so a lack of growth, or etching, may be false even where they agree. This model missed our pass mark against published processes (70% of each outcome right, and temperatures within 50 K, better than guessing their median and 75% in order). So did an earlier version, whose cases guided its changes. It ran at its own doses, on flat faces, and is fitted to no case, but wasn't built blind to any. Growth counted, self-limited or not, at any temperature that the paper tried, unless one foreign solid stayed favoured. The figures are rev-vdW-DF2's. Its new cases are too few for a pass. Of 6 processes that grew the metal, it grew it in 3, but all of those are just old cases with one more dose. In 6 that grew an oxide or a nitride, it grew no metal, but nothing else either. For 7 precursors, its temperatures of decomposition were a mean 219 K from the published ones (42% of the absolute temperature; +162 K with its sign), or 120 K (23%; +40 K) if their carbon can become graphite, against 85 K for guessing their median. Many of the published ones are only upper bounds, and one is disputed. On the old cases, which are no test of the changes, it grew the metal in 19 of the 24 that did (RPBE in 4, and rev-vdW-DF2 in 2 if every adsorbate crowds every other), and wrongly in 3 of the 11 that didn't. It was off by 78 K (16%; +58 K) in 18 lowest reported temperatures of growth, against 47 K for guessing, and by 267 K (50%; +255 K) in 8 of decomposition, or 126 K (24%; +37 K) with graphite, against 86 K. Temperatures outside 50 to 650 °C count as those ends, and without graphite 9 of the 15 precursors didn't decompose below 650 °C. Most of the processes that grew the metal burn the ligands of Ru, Rh or Ir, and none confirms the model's growth from a chloride, or of a silicide or an aluminide. The model also missed our pass mark on published processes for Co, Cu, Ni, Pt, W and four nitrides, with no silicide or aluminide among them. They were listed beforehand, but the model was then changed after runs on closely related cycles, and a few weren't calculated. In rev-vdW-DF2 it grew the metal in 13 of 15 that did (7 if every adsorbate crowds every other, and 4 in RPBE), though two of those were only a Cu precursor's own decomposition. The count stayed at 13 until more of nitrogen's steps were added, which made it 14, but that came after these results had been seen, so the gain is no test. It grew the metal in just 2 of 12 more that had been set aside as poorer tests. It grew a conducting nitride in 2 of 10 that did, and only from 450 °C. Of 28 that gave an oxide, another nitride or nothing, it wrongly grew the conductor in 11 (4 with that crowding), and nothing in 14. With O₂ or O₃ as the only co-reactant, all 12 processes of Co, Cu, Ni and W really gave oxides, but it gave the metal in 7. It was off by a mean 122 K (23% of the absolute temperature; +89 K with its sign) in 11 lowest reported temperatures of growth, most of all on the nitrides, against 79 K for guessing their median. In 11 temperatures of decomposition, many only bounds and none on Cu or Ni, it was off by 264 K (51%; +264 K), or 135 K (26%; +84 K) with graphite, against 66 K. Those figures count as 650 °C the 2 that didn't grow below that, and the 7 that didn't decompose (1 with graphite)."], "members": [{"member": "Ta((CH3)3CN)(N(CH3)2)3", "note": "None up to 923 K in RPBE. Perhaps lower in rev-vdW-DF2, r²SCAN+rVV10 and optB88-vdW. With shared crowding, 373 K. Any metal from the precursor by itself grows at this compound face's rates, though it would soon cover the face, so such growth may be false. The precursor's carbon has no sink in the model's main runs, so any that stays shuts the face, and limits the growth by assumption. A lack of deposition by the precursor alone, or a window's upper end, is therefore no sign that it's stable. In the other limit, if its carbon can also become graphite with no barrier, which may be too easy, the precursor alone still stops up to 650 °C in rev-vdW-DF2. Other residues, or fragments that don't reach bare C, can still shut the face, so that is no sign of stability either. Near or below the simulated amounts of N*, DFT's layers rebuild the face or react, so their saturation is unsure, and a real face may go on reacting.", "rev-vdW-DF2": 323.0, "r²SCAN+rVV10": 323.0, "optB88-vdW": 323.0}, {"member": "Ta(CH3)3Cl2", "note": "None up to 923 K in RPBE. Perhaps lower in rev-vdW-DF2, r²SCAN+rVV10 and optB88-vdW. The precursor's carbon has no sink in the model's main runs, so any that stays shuts the face, and limits the growth by assumption. A lack of deposition by the precursor alone, or a window's upper end, is therefore no sign that it's stable. In the other limit, if its carbon can also become graphite with no barrier, which may be too easy, the precursor alone first goes on depositing at 300 °C in rev-vdW-DF2. Only bare C atoms and chains become graphite, so any other fragments can jam the face, and delay that by over 100 K. ", "rev-vdW-DF2": 323.0, "r²SCAN+rVV10": 323.0, "optB88-vdW": 323.0}, {"member": "Ta(CH3O)5", "note": "None up to 923 K in RPBE. Perhaps lower in rev-vdW-DF2 and optB88-vdW. With shared crowding, 423 K. Any metal from the precursor by itself grows at this compound face's rates, though it would soon cover the face, so such growth may be false. The precursor's carbon has no sink in the model's main runs, so any that stays shuts the face, and limits the growth by assumption. A lack of deposition by the precursor alone, or a window's upper end, is therefore no sign that it's stable. In the other limit, if its carbon can also become graphite with no barrier, which may be too easy, the precursor alone still stops up to 650 °C in rev-vdW-DF2. Other residues, or fragments that don't reach bare C, can still shut the face, so that is no sign of stability either. Near or below the simulated amounts of O*, DFT's layers rebuild the face or react, so their saturation is unsure, and a real face may go on reacting.", "rev-vdW-DF2": 323.0, "r²SCAN+rVV10": 348.0, "optB88-vdW": 323.0}, {"member": "Ta(N(CH3)2)5", "note": "None up to 923 K in RPBE. Perhaps lower in rev-vdW-DF2 and r²SCAN+rVV10. Any metal from the precursor by itself grows at this compound face's rates, though it would soon cover the face, so such growth may be false. The precursor's carbon has no sink in the model's main runs, so any that stays shuts the face, and limits the growth by assumption. A lack of deposition by the precursor alone, or a window's upper end, is therefore no sign that it's stable. In the other limit, if its carbon can also become graphite with no barrier, which may be too easy, the precursor alone still stops up to 650 °C in rev-vdW-DF2. Other residues, or fragments that don't reach bare C, can still shut the face, so that is no sign of stability either. Near or below the simulated amounts of N*, DFT's layers rebuild the face or react, so their saturation is unsure, and a real face may go on reacting.", "rev-vdW-DF2": 323.0, "r²SCAN+rVV10": 323.0, "optB88-vdW": 348.0}, {"member": "TaCp(CO)4", "note": "None up to 923 K in RPBE. The precursor's carbon has no sink in the model's main runs, so any that stays shuts the face, and limits the growth by assumption. A lack of deposition by the precursor alone, or a window's upper end, is therefore no sign that it's stable. In the other limit, if its carbon can also become graphite with no barrier, which may be too easy, the precursor alone still stops up to 650 °C in rev-vdW-DF2. Other residues, or fragments that don't reach bare C, can still shut the face, so that is no sign of stability either. Near or below the simulated amounts of Ta(Cp)*, DFT's layers rebuild the face or react, so their saturation is unsure, and a real face may go on reacting.", "rev-vdW-DF2": 548.0, "r²SCAN+rVV10": 598.0, "optB88-vdW": 598.0}, {"member": "TaH3Cp2", "note": "None up to 923 K in RPBE. Perhaps lower in rev-vdW-DF2 and r²SCAN+rVV10. With shared crowding, 348 K. The precursor's carbon has no sink in the model's main runs, so any that stays shuts the face, and limits the growth by assumption. A lack of deposition by the precursor alone, or a window's upper end, is therefore no sign that it's stable. In the other limit, if its carbon can also become graphite with no barrier, which may be too easy, the precursor alone still stops up to 650 °C in rev-vdW-DF2. Other residues, or fragments that don't reach bare C, can still shut the face, so that is no sign of stability either. Near or below the simulated amounts of Ta(Cp)*, DFT's layers rebuild the face or react, so their saturation is unsure, and a real face may go on reacting.", "rev-vdW-DF2": 323.0, "r²SCAN+rVV10": 323.0, "optB88-vdW": 348.0}], "agreement": {"margin": 25.0, "all methods": {"on_each_member's_sign": {"agree": 6, "disagree": 0}, "on_each_pair's_order": {"agree": 5, "disagree": 0, "too_close_to_tell": 10}}, "r²SCAN+rVV10 against rev-vdW-DF2": {"on_each_member's_sign": {"agree": 6, "disagree": 0}, "on_each_pair's_order": {"agree": 5, "disagree": 0, "too_close_to_tell": 10}, "mean_difference": 12.5, "mean_absolute_difference_as_percent_of_the_mean_size": 3.5, "mean_absolute_difference_in_changes_between_members_as_percent_of_their_mean_size": 28.9}, "optB88-vdW against rev-vdW-DF2": {"on_each_member's_sign": {"agree": 6, "disagree": 0}, "on_each_pair's_order": {"agree": 5, "disagree": 0, "too_close_to_tell": 10}, "mean_difference": 16.7, "mean_absolute_difference_as_percent_of_the_mean_size": 4.6, "mean_absolute_difference_in_changes_between_members_as_percent_of_their_mean_size": 31.1}}}, {"quantity": "the lowest temperature at which the precursor by itself goes on depositing if its carbon can also become graphite with no barrier, in K", "methods_and_checks": ["Our own mean-field simulations of thermal ALD on one face of the film, every 25 °C from 50 to 650 °C, with rate constants from plane-wave DFT: rev-vdW-DF2's structures and vibrations, and each functional's single points. Doses are 10 Pa of the precursor for 2 s and 100 Pa of each co-reactant for 10 s. optB88-vdW is close kin to rev-vdW-DF2, and RPBE has no dispersion, which can give a molecule a false barrier to landing. The model has only the film's own surface and buries free carbon only where a quantity says so, so it can miss the decomposition that ends a real window. It assumes that by-products never return, so that an uphill cycle can run, that a dose of Si or B limits itself, and that just one layer of a compound film can react in a cycle, and mixes freely. It also assumes that H and a co-reactant's own species don't crowd the precursor's, though in DFT's layers they do. Many windows rest on that, so a note gives rev-vdW-DF2's value with shared crowding where it differs. Each cycle has its own list of steps, whose choice can change a carbon-bearing precursor's growth hundreds of times, and decide whether there is any. A full layer can jam, since a step's products need their whole size in it, which can give a false lack of growth. Growth counts as the film's where it's near its composition, the precursor doesn't go on depositing with its residues, and no one foreign solid stays favoured, with over one atom a nm² of its foreign elements on the face, through all the doses (in unlimited growth, the precursor's) of the last cycle, or of most of the last ones where they swing. One usually is after some dose, so a real film may be impure. Growth doesn't count as self-limited where a longer dose of the precursor, or of a co-reactant with Al or Zn, was found to raise the deposit steeply, to several layers. All four functionals put every checked deposition from a halide, a carbonyl or RuO4 too far uphill, by about half of its enthalpy's mean size, so a lack of growth, or etching, may be false even where they agree. This model missed our pass mark against published processes (70% of each outcome right, and temperatures within 50 K, better than guessing their median and 75% in order). So did an earlier version, whose cases guided its changes. It ran at its own doses, on flat faces, and is fitted to no case, but wasn't built blind to any. Growth counted, self-limited or not, at any temperature that the paper tried, unless one foreign solid stayed favoured. The figures are rev-vdW-DF2's. Its new cases are too few for a pass. Of 6 processes that grew the metal, it grew it in 3, but all of those are just old cases with one more dose. In 6 that grew an oxide or a nitride, it grew no metal, but nothing else either. For 7 precursors, its temperatures of decomposition were a mean 219 K from the published ones (42% of the absolute temperature; +162 K with its sign), or 120 K (23%; +40 K) if their carbon can become graphite, against 85 K for guessing their median. Many of the published ones are only upper bounds, and one is disputed. On the old cases, which are no test of the changes, it grew the metal in 19 of the 24 that did (RPBE in 4, and rev-vdW-DF2 in 2 if every adsorbate crowds every other), and wrongly in 3 of the 11 that didn't. It was off by 78 K (16%; +58 K) in 18 lowest reported temperatures of growth, against 47 K for guessing, and by 267 K (50%; +255 K) in 8 of decomposition, or 126 K (24%; +37 K) with graphite, against 86 K. Temperatures outside 50 to 650 °C count as those ends, and without graphite 9 of the 15 precursors didn't decompose below 650 °C. Most of the processes that grew the metal burn the ligands of Ru, Rh or Ir, and none confirms the model's growth from a chloride, or of a silicide or an aluminide. The model also missed our pass mark on published processes for Co, Cu, Ni, Pt, W and four nitrides, with no silicide or aluminide among them. They were listed beforehand, but the model was then changed after runs on closely related cycles, and a few weren't calculated. In rev-vdW-DF2 it grew the metal in 13 of 15 that did (7 if every adsorbate crowds every other, and 4 in RPBE), though two of those were only a Cu precursor's own decomposition. The count stayed at 13 until more of nitrogen's steps were added, which made it 14, but that came after these results had been seen, so the gain is no test. It grew the metal in just 2 of 12 more that had been set aside as poorer tests. It grew a conducting nitride in 2 of 10 that did, and only from 450 °C. Of 28 that gave an oxide, another nitride or nothing, it wrongly grew the conductor in 11 (4 with that crowding), and nothing in 14. With O₂ or O₃ as the only co-reactant, all 12 processes of Co, Cu, Ni and W really gave oxides, but it gave the metal in 7. It was off by a mean 122 K (23% of the absolute temperature; +89 K with its sign) in 11 lowest reported temperatures of growth, most of all on the nitrides, against 79 K for guessing their median. In 11 temperatures of decomposition, many only bounds and none on Cu or Ni, it was off by 264 K (51%; +264 K), or 135 K (26%; +84 K) with graphite, against 66 K. Those figures count as 650 °C the 2 that didn't grow below that, and the 7 that didn't decompose (1 with graphite)."], "members": [{"member": "Ta((CH3)3CN)(N(CH3)2)3", "note": "No temperature can be given in rev-vdW-DF2 and RPBE. Any metal from the precursor by itself grows at this compound face's rates, though it would soon cover the face, so such growth may be false. The precursor's carbon has no sink in the model's main runs, so any that stays shuts the face, and limits the growth by assumption. A lack of deposition by the precursor alone, or a window's upper end, is therefore no sign that it's stable. In the other limit, if its carbon can also become graphite with no barrier, which may be too easy, the precursor alone still stops up to 650 °C in rev-vdW-DF2. Other residues, or fragments that don't reach bare C, can still shut the face, so that is no sign of stability either. Near or below the simulated amounts of N*, DFT's layers rebuild the face or react, so their saturation is unsure, and a real face may go on reacting.", "r²SCAN+rVV10": 648.0, "optB88-vdW": 573.0}, {"member": "Ta(CH3)3Cl2", "note": "No temperature can be given in RPBE. The precursor's carbon has no sink in the model's main runs, so any that stays shuts the face, and limits the growth by assumption. A lack of deposition by the precursor alone, or a window's upper end, is therefore no sign that it's stable. In the other limit, if its carbon can also become graphite with no barrier, which may be too easy, the precursor alone first goes on depositing at 300 °C in rev-vdW-DF2. Only bare C atoms and chains become graphite, so any other fragments can jam the face, and delay that by over 100 K. ", "rev-vdW-DF2": 573.0, "r²SCAN+rVV10": 823.0, "optB88-vdW": 598.0}, {"member": "Ta(CH3O)5", "note": "No temperature can be given in rev-vdW-DF2, r²SCAN+rVV10, optB88-vdW and RPBE. Any metal from the precursor by itself grows at this compound face's rates, though it would soon cover the face, so such growth may be false. The precursor's carbon has no sink in the model's main runs, so any that stays shuts the face, and limits the growth by assumption. A lack of deposition by the precursor alone, or a window's upper end, is therefore no sign that it's stable. In the other limit, if its carbon can also become graphite with no barrier, which may be too easy, the precursor alone still stops up to 650 °C in rev-vdW-DF2. Other residues, or fragments that don't reach bare C, can still shut the face, so that is no sign of stability either. Near or below the simulated amounts of O*, DFT's layers rebuild the face or react, so their saturation is unsure, and a real face may go on reacting."}, {"member": "Ta(N(CH3)2)5", "note": "No temperature can be given in rev-vdW-DF2, optB88-vdW and RPBE. Any metal from the precursor by itself grows at this compound face's rates, though it would soon cover the face, so such growth may be false. The precursor's carbon has no sink in the model's main runs, so any that stays shuts the face, and limits the growth by assumption. A lack of deposition by the precursor alone, or a window's upper end, is therefore no sign that it's stable. In the other limit, if its carbon can also become graphite with no barrier, which may be too easy, the precursor alone still stops up to 650 °C in rev-vdW-DF2. Other residues, or fragments that don't reach bare C, can still shut the face, so that is no sign of stability either. Near or below the simulated amounts of N*, DFT's layers rebuild the face or react, so their saturation is unsure, and a real face may go on reacting.", "r²SCAN+rVV10": 898.0}, {"member": "TaCp(CO)4", "note": "No temperature can be given in rev-vdW-DF2, r²SCAN+rVV10, optB88-vdW and RPBE. The precursor's carbon has no sink in the model's main runs, so any that stays shuts the face, and limits the growth by assumption. A lack of deposition by the precursor alone, or a window's upper end, is therefore no sign that it's stable. In the other limit, if its carbon can also become graphite with no barrier, which may be too easy, the precursor alone still stops up to 650 °C in rev-vdW-DF2. Other residues, or fragments that don't reach bare C, can still shut the face, so that is no sign of stability either. Near or below the simulated amounts of Ta(Cp)*, DFT's layers rebuild the face or react, so their saturation is unsure, and a real face may go on reacting."}, {"member": "TaH3Cp2", "note": "No temperature can be given in rev-vdW-DF2, r²SCAN+rVV10, optB88-vdW and RPBE. The precursor's carbon has no sink in the model's main runs, so any that stays shuts the face, and limits the growth by assumption. A lack of deposition by the precursor alone, or a window's upper end, is therefore no sign that it's stable. In the other limit, if its carbon can also become graphite with no barrier, which may be too easy, the precursor alone still stops up to 650 °C in rev-vdW-DF2. Other residues, or fragments that don't reach bare C, can still shut the face, so that is no sign of stability either. Near or below the simulated amounts of Ta(Cp)*, DFT's layers rebuild the face or react, so their saturation is unsure, and a real face may go on reacting."}], "agreement": {"margin": 25.0, "all methods": {"on_each_member's_sign": {"agree": 2, "disagree": 0}, "on_each_pair's_order": {"agree": 0, "disagree": 0, "too_close_to_tell": 1}}, "optB88-vdW against r²SCAN+rVV10": {"on_each_member's_sign": {"agree": 2, "disagree": 0}, "on_each_pair's_order": {"agree": 0, "disagree": 0, "too_close_to_tell": 1}, "mean_absolute_difference_as_percent_of_the_mean_size": 20.4, "mean_absolute_difference_in_changes_between_members_as_percent_of_their_mean_size": 85.7}}}, {"quantity": "the width of the film's window of self-limited growth up to 400 °C, in K (25 for each temperature in it)", "methods_and_checks": ["Our own mean-field simulations of thermal ALD on one face of the film, every 25 °C from 50 to 650 °C, with rate constants from plane-wave DFT: rev-vdW-DF2's structures and vibrations, and each functional's single points. Doses are 10 Pa of the precursor for 2 s and 100 Pa of each co-reactant for 10 s. optB88-vdW is close kin to rev-vdW-DF2, and RPBE has no dispersion, which can give a molecule a false barrier to landing. The model has only the film's own surface and buries free carbon only where a quantity says so, so it can miss the decomposition that ends a real window. It assumes that by-products never return, so that an uphill cycle can run, that a dose of Si or B limits itself, and that just one layer of a compound film can react in a cycle, and mixes freely. It also assumes that H and a co-reactant's own species don't crowd the precursor's, though in DFT's layers they do. Many windows rest on that, so a note gives rev-vdW-DF2's value with shared crowding where it differs. Each cycle has its own list of steps, whose choice can change a carbon-bearing precursor's growth hundreds of times, and decide whether there is any. A full layer can jam, since a step's products need their whole size in it, which can give a false lack of growth. Growth counts as the film's where it's near its composition, the precursor doesn't go on depositing with its residues, and no one foreign solid stays favoured, with over one atom a nm² of its foreign elements on the face, through all the doses (in unlimited growth, the precursor's) of the last cycle, or of most of the last ones where they swing. One usually is after some dose, so a real film may be impure. Growth doesn't count as self-limited where a longer dose of the precursor, or of a co-reactant with Al or Zn, was found to raise the deposit steeply, to several layers. All four functionals put every checked deposition from a halide, a carbonyl or RuO4 too far uphill, by about half of its enthalpy's mean size, so a lack of growth, or etching, may be false even where they agree. This model missed our pass mark against published processes (70% of each outcome right, and temperatures within 50 K, better than guessing their median and 75% in order). So did an earlier version, whose cases guided its changes. It ran at its own doses, on flat faces, and is fitted to no case, but wasn't built blind to any. Growth counted, self-limited or not, at any temperature that the paper tried, unless one foreign solid stayed favoured. The figures are rev-vdW-DF2's. Its new cases are too few for a pass. Of 6 processes that grew the metal, it grew it in 3, but all of those are just old cases with one more dose. In 6 that grew an oxide or a nitride, it grew no metal, but nothing else either. For 7 precursors, its temperatures of decomposition were a mean 219 K from the published ones (42% of the absolute temperature; +162 K with its sign), or 120 K (23%; +40 K) if their carbon can become graphite, against 85 K for guessing their median. Many of the published ones are only upper bounds, and one is disputed. On the old cases, which are no test of the changes, it grew the metal in 19 of the 24 that did (RPBE in 4, and rev-vdW-DF2 in 2 if every adsorbate crowds every other), and wrongly in 3 of the 11 that didn't. It was off by 78 K (16%; +58 K) in 18 lowest reported temperatures of growth, against 47 K for guessing, and by 267 K (50%; +255 K) in 8 of decomposition, or 126 K (24%; +37 K) with graphite, against 86 K. Temperatures outside 50 to 650 °C count as those ends, and without graphite 9 of the 15 precursors didn't decompose below 650 °C. Most of the processes that grew the metal burn the ligands of Ru, Rh or Ir, and none confirms the model's growth from a chloride, or of a silicide or an aluminide. The model also missed our pass mark on published processes for Co, Cu, Ni, Pt, W and four nitrides, with no silicide or aluminide among them. They were listed beforehand, but the model was then changed after runs on closely related cycles, and a few weren't calculated. In rev-vdW-DF2 it grew the metal in 13 of 15 that did (7 if every adsorbate crowds every other, and 4 in RPBE), though two of those were only a Cu precursor's own decomposition. The count stayed at 13 until more of nitrogen's steps were added, which made it 14, but that came after these results had been seen, so the gain is no test. It grew the metal in just 2 of 12 more that had been set aside as poorer tests. It grew a conducting nitride in 2 of 10 that did, and only from 450 °C. Of 28 that gave an oxide, another nitride or nothing, it wrongly grew the conductor in 11 (4 with that crowding), and nothing in 14. With O₂ or O₃ as the only co-reactant, all 12 processes of Co, Cu, Ni and W really gave oxides, but it gave the metal in 7. It was off by a mean 122 K (23% of the absolute temperature; +89 K with its sign) in 11 lowest reported temperatures of growth, most of all on the nitrides, against 79 K for guessing their median. In 11 temperatures of decomposition, many only bounds and none on Cu or Ni, it was off by 264 K (51%; +264 K), or 135 K (26%; +84 K) with graphite, against 66 K. Those figures count as 650 °C the 2 that didn't grow below that, and the 7 that didn't decompose (1 with graphite)."], "members": [{"member": "Ta((CH3)3CN)(N(CH3)2)3", "note": "Any metal from the precursor by itself grows at this compound face's rates, though it would soon cover the face, so such growth may be false. The precursor's carbon has no sink in the model's main runs, so any that stays shuts the face, and limits the growth by assumption. A lack of deposition by the precursor alone, or a window's upper end, is therefore no sign that it's stable. In the other limit, if its carbon can also become graphite with no barrier, which may be too easy, the precursor alone still stops up to 650 °C in rev-vdW-DF2. Other residues, or fragments that don't reach bare C, can still shut the face, so that is no sign of stability either. Near or below the simulated amounts of N* and Si*, DFT's layers rebuild the face or react, so their saturation is unsure, and a real face may go on reacting.", "rev-vdW-DF2": 0.0, "r²SCAN+rVV10": 0.0, "optB88-vdW": 0.0, "RPBE": 0.0}, {"member": "Ta(CH3)3Cl2", "note": "The precursor's carbon has no sink in the model's main runs, so any that stays shuts the face, and limits the growth by assumption. A lack of deposition by the precursor alone, or a window's upper end, is therefore no sign that it's stable. In the other limit, if its carbon can also become graphite with no barrier, which may be too easy, the precursor alone first goes on depositing at 300 °C in rev-vdW-DF2. Only bare C atoms and chains become graphite, so any other fragments can jam the face, and delay that by over 100 K. Near or below the simulated amounts of Si*, DFT's layers rebuild the face or react, so their saturation is unsure, and a real face may go on reacting.", "rev-vdW-DF2": 0.0, "optB88-vdW": 0.0, "RPBE": 0.0}, {"member": "Ta(CH3O)5", "note": "Any metal from the precursor by itself grows at this compound face's rates, though it would soon cover the face, so such growth may be false. The precursor's carbon has no sink in the model's main runs, so any that stays shuts the face, and limits the growth by assumption. A lack of deposition by the precursor alone, or a window's upper end, is therefore no sign that it's stable. In the other limit, if its carbon can also become graphite with no barrier, which may be too easy, the precursor alone still stops up to 650 °C in rev-vdW-DF2. Other residues, or fragments that don't reach bare C, can still shut the face, so that is no sign of stability either. Growth counts as self-limited at 575 to 600 °C in rev-vdW-DF2, though it's unlimited at a lower temperature. Only thresholds tell the two apart, so it may still rise in step with the dose. Near or below the simulated amounts of O* and Si*, DFT's layers rebuild the face or react, so their saturation is unsure, and a real face may go on reacting.", "rev-vdW-DF2": 0.0, "r²SCAN+rVV10": 0.0, "optB88-vdW": 0.0, "RPBE": 0.0}, {"member": "Ta(N(CH3)2)5", "note": "Any metal from the precursor by itself grows at this compound face's rates, though it would soon cover the face, so such growth may be false. The precursor's carbon has no sink in the model's main runs, so any that stays shuts the face, and limits the growth by assumption. A lack of deposition by the precursor alone, or a window's upper end, is therefore no sign that it's stable. In the other limit, if its carbon can also become graphite with no barrier, which may be too easy, the precursor alone still stops up to 650 °C in rev-vdW-DF2. Other residues, or fragments that don't reach bare C, can still shut the face, so that is no sign of stability either. Near or below the simulated amounts of N* and Si*, DFT's layers rebuild the face or react, so their saturation is unsure, and a real face may go on reacting.", "rev-vdW-DF2": 0.0, "r²SCAN+rVV10": 0.0, "optB88-vdW": 0.0, "RPBE": 0.0}, {"member": "TaBr5", "note": "With shared crowding, 0 K. That rate is an upper bound, and the pressure can be several powers of ten off, so any etching, onset or end of growth there is unsure. In rev-vdW-DF2 at 375 to 400 °C a dose converts or removes nearly all of the main solid in the one layer within reach, so with a deeper reach it might go on. Near or below the simulated amounts of Si*, DFT's layers rebuild the face or react, so their saturation is unsure, and a real face may go on reacting.", "RPBE": 0.0}, {"member": "TaCl5", "note": "With shared crowding, 0 K. In rev-vdW-DF2 at 400 °C a dose converts or removes nearly all of the main solid in the one layer within reach, so with a deeper reach it might go on. Near or below the simulated amounts of Si*, DFT's layers rebuild the face or react, so their saturation is unsure, and a real face may go on reacting.", "r²SCAN+rVV10": 0.0, "RPBE": 0.0}, {"member": "TaCp(CO)4", "note": "The precursor's carbon has no sink in the model's main runs, so any that stays shuts the face, and limits the growth by assumption. A lack of deposition by the precursor alone, or a window's upper end, is therefore no sign that it's stable. In the other limit, if its carbon can also become graphite with no barrier, which may be too easy, the precursor alone still stops up to 650 °C in rev-vdW-DF2. Other residues, or fragments that don't reach bare C, can still shut the face, so that is no sign of stability either. Near or below the simulated amounts of Ta(Cp)* and Si*, DFT's layers rebuild the face or react, so their saturation is unsure, and a real face may go on reacting.", "rev-vdW-DF2": 0.0, "r²SCAN+rVV10": 0.0, "optB88-vdW": 0.0, "RPBE": 0.0}, {"member": "TaF5", "note": "With shared crowding, 0 K. Near or below the simulated amounts of Si*, DFT's layers rebuild the face or react, so their saturation is unsure, and a real face may go on reacting.", "RPBE": 0.0}, {"member": "TaH3Cp2", "note": "The precursor's carbon has no sink in the model's main runs, so any that stays shuts the face, and limits the growth by assumption. A lack of deposition by the precursor alone, or a window's upper end, is therefore no sign that it's stable. In the other limit, if its carbon can also become graphite with no barrier, which may be too easy, the precursor alone still stops up to 650 °C in rev-vdW-DF2. Other residues, or fragments that don't reach bare C, can still shut the face, so that is no sign of stability either. Near or below the simulated amounts of Ta(Cp)* and Si*, DFT's layers rebuild the face or react, so their saturation is unsure, and a real face may go on reacting.", "rev-vdW-DF2": 0.0, "r²SCAN+rVV10": 0.0, "optB88-vdW": 0.0, "RPBE": 0.0}, {"member": "TaI5", "note": "With shared crowding, 25 K. Any metal from the precursor by itself grows at this compound face's rates, though it would soon cover the face, so such growth may be false. That rate is an upper bound, and the pressure can be several powers of ten off, so any etching, onset or end of growth there is unsure. In rev-vdW-DF2 TaI5's dose is over 10,000 times its vapour pressure at 50 °C, so it would probably just condense there. The model doesn't let it, so any growth there may be false. Whether the film grows up to 400 °C in rev-vdW-DF2 is reversed if a metal atom can join or leave the film with one halogen, as at a kink. Near or below the simulated amounts of Si*, DFT's layers rebuild the face or react, so their saturation is unsure, and a real face may go on reacting.", "rev-vdW-DF2": 0.0, "r²SCAN+rVV10": 0.0}]}]}